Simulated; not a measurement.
{"formula": "AuAl5Te8", "space_group": "P-42m", "property": "Bader charges", "method": {"name": "r²SCAN+rVV10, with Bader's analysis of the density", "program": "our DFT code", "known_error": "In our tests on over 100 crystals, our DFT code's and VASP's mean charges of an element differed by 0.01 e in the median, and by about 0.3 e at most, in perchlorates, where our DFT code's match a calculation with all the electrons."}, "notes": ["Sites are numbered by element in the order of the structure's list, and are given only where an element's atoms differ by 0.05 e or more.", "A Bader charge is not an oxidation state: in a salt it's usually smaller, and in an alloy it also counts how the atoms share the space.", "Our own script averages the atoms' charges, and gives any maximum of the density on a bond between two like atoms of a non-metal or metalloid to those atoms.", "The values leave out spin–orbit coupling.", "The remaining notes are on the crystal's structure and ground state.", "Without spin–orbit coupling, a narrow gap in r²SCAN+rVV10 of a compound of Sb, Te, Hg or Tl can be too wide as well as too narrow."], "structure": {"cell": {"a": 5.936, "c": 12.207}, "sites": [["Au", "1a", 0, 0, 0], ["Al", "1b", 0.5, 0.5, 0.5], ["Al", "4m", 0, 0.5, 0.2493], ["Te", "4n", 0.2324, 0.2324, 0.3861], ["Te", "4n", 0.2703, 0.2703, 0.8759]], "relaxed_in": "r²SCAN+rVV10", "starting_structure": "a guess, made by putting other elements into a structure that a learned potential had relaxed, and scaling its cell"}, "values": {"mean_charges_e": {"Au": -0.27, "Al": 1.96, "Te": -1.19}, "charges_of_unlike_sites_e": {"Te1": -1.35, "Te2": -1.04}, "mean_basin_volumes_Å3": {"Au": 28.7, "Al": 8.8, "Te": 44.7}}, "ground_state": {"method": "r²SCAN+rVV10", "program": "our DFT code", "energy_above_hull_meV_per_atom": 17, "magnetic_order": "none"}, "run_times": {"this_property": ["Our DFT code, r²SCAN+rVV10 single point with Bader charges (14 atoms, 100 k-points): 47 s on 4 vCPUs (AMD EPYC)."]}}